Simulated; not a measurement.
{"material": "I4/mmm MoSi₂(101) on P-43m Cu₃VS₄(110)", "family": "metals on semiconductors and insulators", "design": {"substrate": "Cu3VS4", "film": "MoSi2", "fit": 1}, "method": "One abrupt interface between two stoichiometric slabs in vacuum, at 0 K, with the film strained to the substrate. Each crystal was relaxed beforehand in r²SCAN+rVV10 in VASP. The learned potential PET-MAD ranked its faces and endings, and with D3 chose the arrangement, and but for a ferromagnet set the film's thinning and inner displacements and each slab's far face, which DFT holds as they are. r²SCAN+rVV10 in our DFT code (PAW, 480 eV, dipole correction) relaxed up to 6 Å on each side of the interface, and the same atoms of each slab alone, for up to three pairs of endings. The values are those of the pair with the highest work of separation less what its two cuts cost in the potential. Band edges are those of the unstrained bulk crystals in HSE06, plus any spin–orbit shift from r²SCAN in VASP, lined up by the atoms' potentials in each slab's middle, and followed to the interface along any field there.", "check_against_measurements": {"summary": "The barriers were compared with published measurements on 249 pairs, whatever face was measured and with a pair's two barriers related by its measured gap, and were 0.45 eV off for electrons and 0.53 for holes (root mean square), with the largest misses on wide gaps. Their differences between two substrates under one metal beat predicting none, though for electrons only narrowly without the gaps of over 5 eV, but those between two metals on one substrate didn't: they were 0.44 eV off against 0.38, though 70% of those measured at 0.2 eV or more had the right sign. The works were compared with those of 62 pairs, mostly from liquid drops on ceramics or glass and then raised by 28% (the median by which the solid metals' calculated surface energies exceed their liquids' measured surface tensions), and were 0.76 J/m² too high on average, most of all on nitrides, SiC and diamond, and their differences were worse than predicting none (1.04 against 0.54 J/m²). The dipole is unchecked. Where two metals' barriers were calculated to differ by 0.65 eV or more, the measured difference was typically a third of that, so a ranking of metals is the calculation's, and may not hold in real contacts. The 25 electron barriers that were calculated at 0.6 eV or less, with 1.5 eV or more for holes, were 0.5 eV too low on average. About a fifth of the library was added after this comparison: most of its magnets, ordered alloys and semimetals, every crystal of over 24 atoms, and those with Pr, Nd or a noble gas. Eleven electron barriers with those metals, seven of them Cr's, were then 0.77 eV off, or 0.43 without Cr on BN, which was 2.2 eV too low. Three more were stopped unfinished.", "properties": {"electron barrier": {"bar": "missed, with an error in a change of substrate of 0.63 eV, against a bar of 0.40 and 1.31 for predicting no change", "least_change_taken_as_resolved": "0.65 eV"}, "hole barrier": {"bar": "missed, with an error in a change of substrate of 0.80 eV, against a bar of 0.40 and 1.71 for predicting no change", "least_change_taken_as_resolved": "0.8 eV"}}, "failed": {"a barrier's change between two metals on one substrate": "an error of 0.44 eV, against a bar of 0.40 and 0.38 for predicting no change", "work of separation": "an error in a change of 1.04 J/m², against a bar of 0.45 and 0.54 for predicting no change"}}, "known_limit": "An outer plane is only partly filled on Cu₃VS₄(110) (which keeps CuS of a plane of Cu₂S₂). Such a face's bare levels may be far from a real surface's, and so may the line-up where the crystals hardly bond. Against measurements of liquid metals on crystals with a gap, this method's works of separation did worse than predicting no change. They are those of ideal, clean faces, and can be many times the measured ones, above all on diamond, SiC and nitrides.", "warnings": ["Nothing tests whether the two crystals would react, or whether this interface could be grown. Other faces, endings or oxygen contents can give very different values."], "substrate": {"formula": "Cu3VS4", "space_group": "P-43m", "lattice_lengths_A": [5.342, 5.342, 5.342], "face": "(110)", "cells_in_the_ending": 1, "outer_planes_before_relaxing": "CuS, CuVS₂ at 1.9 Å", "hse06_gap_eV": 2.0, "spin_orbit_coupling_included": true, "bare_ionisation_energy_eV": 5.3, "bare_electron_affinity_eV": 3.29}, "film": {"formula": "MoSi2", "space_group": "I4/mmm", "lattice_lengths_A": [3.198, 3.198, 7.817], "face": "(101)", "cells_in_the_ending": 1, "outer_planes_before_relaxing": "Si, Mo at 1.0 Å, Si at 2.0 Å, Si at 3.0 Å", "bare_work_function_eV": 5.08}, "fit": "6 cells of MoSi₂(101) on 2 of Cu₃VS₄(110), with [1-1-1] along [1-11], in 80.7 Å² and 168 atoms; the film is strained by +3.3% and −3.5% in the plane and +0.5% along its normal", "values": {"electron_barrier_eV": 0.7, "hole_barrier_eV": 1.3, "work_of_separation_J_per_m2": 1.27, "shortest_distance_across_A": 2.23, "interface_dipole_eV": 1.08}, "standard_errors": {}, "definitions": {"electron_barrier_eV": "The substrate's conduction edge less the Fermi level.", "hole_barrier_eV": "The Fermi level less the substrate's valence edge.", "work_of_separation_J_per_m2": "The energy to part the interface into two relaxed slabs, with the film still strained.", "shortest_distance_across_A": "The shortest distance between an atom of the substrate and one of the film.", "interface_dipole_eV": "How far joining raises the film's levels against the substrate's, from where a common vacuum level puts them."}, "search": ["the learned potential PET-MAD, with D3's dispersion, relaxed 32 placings, and has a work of separation of 1.41 J/m² for this one", "Cu₃VS₄ ends, before relaxing and in one cell of its face, in CuS, CuVS₂ at 1.9 Å", "MoSi₂ ends, before relaxing and in one cell of its face, in Si, Mo at 1.0 Å, Si at 2.0 Å, Si at 3.0 Å"], "other_endings": [], "bonding": "shortest distance across 2.23 Å (Si–S, the film's atom first); contacts within 1.17 times their covalent radii and 0.7 Å of both atoms' shortest: Si–S 2.5 per nm² at 2.23–2.32 Å, Si–Cu 3.7 per nm² at 2.28–2.69 Å, Mo–S 2.5 per nm² at 2.56–2.60 Å, Mo–Cu 3.7 per nm² at 2.66–2.87 Å", "structure": {"cell_A": [[5.342, 7.555, 0.0], [-5.342, 7.555, 0.0], [0.0, 0.0, 48.0]], "symbols": "Cu S Cu V S S S Cu Cu S Cu V S S S Cu Cu S Cu V S S S Cu Cu S Cu V S S S Cu Cu S Cu V S S S Cu Cu S Cu V S S S Cu Cu S Cu V S S S Cu Cu S Cu V S S S Cu Cu S Cu V S S S Cu Cu S Cu V S S S Cu Cu S Cu V S S S Cu Cu S Cu V S S S Cu Si Mo Si Si Mo Si Si Mo Si Si Mo Si Si Mo Si Si Mo Si Si Mo Si Si Mo Si Si Mo Si Si Mo Si Si Mo Si Si Mo Si Si Mo Si Si Mo Si Si Mo Si Si Mo Si Si Mo Si Si Mo Si Si Mo Si Si Mo Si Si Mo Si Si Mo Si Si Mo Si Si Mo Si", "substrate_atoms": 96, "positions_from_the_learned_potential_A": [[-2.44, 9.54, 7.08], [-1.39, 7.68, 6.72], [-0.0, 0.02, 8.53], [-2.67, 7.54, 8.53], [-3.98, 9.42, 8.62], [1.43, 5.79, 8.49], [-1.4, 7.52, 10.33], [2.63, 5.66, 10.42], [-2.65, 9.42, 10.46], [-1.4, 11.33, 10.54], [0.0, 3.78, 12.34], [2.67, 3.78, 12.34], [1.4, 5.58, 12.34], [1.4, 1.98, 12.34], [-1.4, 11.33, 14.14], [-2.67, 9.44, 14.22], [2.67, 5.67, 14.22], [-1.4, 7.55, 14.31], [0.0, 0.0, 16.11], [-2.67, 7.55, 16.11], [-3.95, 9.36, 16.11], [1.4, 5.75, 16.11], [-1.4, 7.55, 17.92], [2.67, 5.67, 18.0], [-2.67, 9.44, 18.0], [-1.4, 11.33, 18.09], [0.0, 3.78, 19.89], [2.67, 3.78, 19.89], [1.4, 5.58, 19.89], [1.4, 1.98, 19.89], [-1.4, 11.33, 21.69], [-2.67, 9.44, 21.78], [2.67, 5.67, 21.78], [-1.4, 7.55, 21.87], [0.0, 15.1, 23.66], [-2.68, 7.54, 23.65], [-3.96, 9.34, 23.66], [1.4, 5.75, 23.67], [-1.41, 7.52, 25.46], [2.75, 5.59, 25.5], [-2.75, 9.36, 25.58], [-1.39, 11.2, 25.58], [0.04, 3.75, 27.39], [-2.63, 11.23, 27.38], [1.49, 5.52, 27.41], [-3.91, 9.51, 27.56], [-1.25, 11.07, 29.2], [2.67, 5.36, 29.27], [2.9, 9.54, 7.08], [3.96, 7.68, 6.72], [-0.0, 7.58, 8.53], [2.67, 7.54, 8.53], [1.36, 9.42, 8.62], [-3.92, 5.79, 8.49], [3.94, 7.52, 10.33], [-2.71, 5.66, 10.42], [2.69, 9.42, 10.46], [-1.4, 3.78, 10.54], [-0.0, 11.33, 12.34], [-2.67, 3.78, 12.34], [1.4, 13.13, 12.34], [1.4, 9.53, 12.34], [-1.4, 3.78, 14.14], [2.67, 9.44, 14.22], [-2.67, 5.67, 14.22], [3.95, 7.55, 14.31], [0.0, 7.55, 16.11], [2.67, 7.55, 16.11], [1.4, 9.36, 16.11], [-3.95, 5.75, 16.11], [3.95, 7.55, 17.92], [-2.67, 5.67, 18.0], [2.67, 9.44, 18.0], [-1.4, 3.78, 18.09], [-0.0, 11.33, 19.89], [-2.67, 3.78, 19.89], [1.4, 13.13, 19.89], [1.4, 9.53, 19.89], [-1.4, 3.78, 21.69], [2.67, 9.44, 21.78], [-2.67, 5.67, 21.78], [3.95, 7.55, 21.87], [0.01, 7.56, 23.68], [2.68, 7.55, 23.69], [1.43, 9.36, 23.73], [-3.96, 5.74, 23.63], [3.98, 7.52, 25.48], [-2.69, 5.64, 25.48], [2.71, 9.4, 25.67], [-1.4, 3.78, 25.66], [0.07, 11.09, 27.28], [-2.69, 3.89, 27.42], [1.23, 13.1, 27.27], [1.65, 9.53, 27.72], [-1.49, 4.19, 29.26], [-3.37, 5.8, 29.39], [-0.03, 2.22, 41.28], [2.02, 3.67, 40.34], [-3.93, 8.9, 39.45], [-1.91, 10.34, 38.46], [1.04, 2.98, 37.44], [0.41, 0.65, 36.47], [-2.93, 9.61, 35.49], [0.02, 2.25, 34.52], [2.08, 3.67, 33.51], [-3.9, 8.88, 32.47], [1.67, 5.3, 31.69], [1.06, 3.02, 30.7], [2.64, 5.99, 41.28], [4.69, 7.44, 40.34], [-1.26, 12.68, 39.45], [-4.58, 6.56, 38.46], [3.71, 6.75, 37.44], [3.09, 4.42, 36.47], [-0.26, 13.39, 35.48], [2.68, 6.03, 34.53], [4.72, 7.49, 33.51], [-1.27, 12.69, 32.53], [-0.97, 1.54, 31.63], [3.71, 6.84, 30.67], [-3.59, 7.25, 41.28], [-1.55, 8.7, 40.34], [-2.15, 6.38, 39.45], [-0.13, 7.82, 38.46], [-2.52, 8.01, 37.44], [-3.15, 5.68, 36.47], [-1.15, 7.1, 35.49], [-3.56, 7.29, 34.51], [-1.5, 8.74, 33.49], [-2.17, 6.39, 32.54], [-1.89, 10.34, 31.54], [-2.49, 7.86, 30.58], [-0.92, 11.03, 41.28], [1.12, 12.48, 40.34], [0.52, 10.16, 39.45], [-2.8, 4.04, 38.46], [0.15, 11.79, 37.44], [-0.48, 9.46, 36.47], [1.52, 10.87, 35.48], [-0.87, 11.05, 34.48], [1.17, 12.5, 33.49], [0.54, 10.16, 32.46], [-4.55, 6.58, 31.63], [0.23, 11.92, 30.69], [-1.81, 4.73, 41.28], [0.23, 6.18, 40.34], [-0.37, 3.87, 39.45], [1.65, 5.3, 38.46], [-0.74, 5.49, 37.44], [-1.37, 3.16, 36.47], [0.63, 4.57, 35.49], [-1.78, 4.76, 34.49], [0.27, 6.24, 33.52], [-0.36, 3.85, 32.55], [-0.1, 7.85, 31.61], [-0.61, 5.59, 30.76], [0.86, 8.51, 41.28], [2.91, 9.96, 40.34], [2.3, 7.64, 39.45], [-1.02, 1.52, 38.46], [1.93, 9.27, 37.44], [1.3, 6.94, 36.47], [3.3, 8.36, 35.49], [0.9, 8.55, 34.51], [2.96, 9.99, 33.49], [2.29, 7.62, 32.54], [-2.74, 4.03, 31.53], [2.01, 9.17, 30.62]], "relaxed_positions_A": [[-2.44, 9.54, 7.08], [-1.39, 7.68, 6.72], [0.0, 0.02, 8.53], [-2.67, 7.54, 8.53], [-3.98, 9.42, 8.62], [1.43, 5.79, 8.49], [-1.4, 7.52, 10.33], [2.63, 5.66, 10.42], [-2.65, 9.42, 10.46], [-1.4, 11.33, 10.54], [0.0, 3.78, 12.34], [2.67, 3.78, 12.34], [1.4, 5.58, 12.34], [1.4, 1.98, 12.34], [-1.4, 11.33, 14.14], [-2.67, 9.44, 14.22], [2.67, 5.67, 14.22], [-1.4, 7.55, 14.31], [0.0, 0.0, 16.11], [-2.67, 7.55, 16.11], [-3.95, 9.36, 16.11], [1.4, 5.75, 16.11], [-1.4, 7.55, 17.92], [2.67, 5.67, 18.0], [-2.67, 9.44, 18.0], [-1.4, 11.33, 18.09], [0.0, 3.78, 19.89], [2.67, 3.78, 19.89], [1.4, 5.58, 19.89], [1.4, 1.98, 19.89], [-1.4, 11.33, 21.69], [-2.67, 9.44, 21.78], [2.67, 5.67, 21.78], [-1.4, 7.55, 21.87], [-0.01, 15.1, 23.65], [-2.69, 7.54, 23.65], [-3.96, 9.34, 23.64], [1.41, 5.75, 23.67], [-1.42, 7.52, 25.46], [2.76, 5.59, 25.49], [-2.73, 9.37, 25.54], [-1.36, 11.21, 25.57], [0.04, 3.77, 27.35], [-2.64, 11.22, 27.37], [1.48, 5.53, 27.38], [-3.95, 9.51, 27.45], [-1.34, 11.14, 29.22], [2.7, 5.51, 29.2], [2.9, 9.54, 7.08], [3.96, 7.68, 6.72], [0.0, 7.58, 8.53], [2.67, 7.54, 8.53], [1.36, 9.42, 8.62], [-3.92, 5.79, 8.49], [3.94, 7.52, 10.33], [-2.71, 5.66, 10.42], [2.69, 9.42, 10.46], [-1.4, 3.78, 10.54], [0.0, 11.33, 12.34], [-2.67, 3.78, 12.34], [1.4, 13.13, 12.34], [1.4, 9.53, 12.34], [-1.4, 3.78, 14.14], [2.67, 9.44, 14.22], [-2.67, 5.67, 14.22], [3.95, 7.55, 14.31], [0.0, 7.55, 16.11], [2.67, 7.55, 16.11], [1.4, 9.36, 16.11], [-3.95, 5.75, 16.11], [3.95, 7.55, 17.92], [-2.67, 5.67, 18.0], [2.67, 9.44, 18.0], [-1.4, 3.78, 18.09], [0.0, 11.33, 19.89], [-2.67, 3.78, 19.89], [1.4, 13.13, 19.89], [1.4, 9.53, 19.89], [-1.4, 3.78, 21.69], [2.67, 9.44, 21.78], [-2.67, 5.67, 21.78], [3.95, 7.55, 21.87], [0.0, 7.56, 23.68], [2.68, 7.55, 23.68], [1.42, 9.35, 23.73], [-3.97, 5.74, 23.62], [3.97, 7.53, 25.47], [-2.73, 5.67, 25.5], [2.7, 9.4, 25.67], [-1.43, 3.8, 25.64], [0.05, 11.11, 27.34], [-2.69, 3.91, 27.43], [1.22, 13.13, 27.32], [1.64, 9.54, 27.72], [-1.48, 4.18, 29.27], [-3.27, 5.86, 29.39], [-0.05, 2.19, 41.31], [2.0, 3.63, 40.37], [-3.95, 8.87, 39.48], [-1.93, 10.3, 38.49], [1.02, 2.94, 37.47], [0.4, 0.61, 36.5], [-2.93, 9.59, 35.51], [0.01, 2.23, 34.55], [2.05, 3.66, 33.53], [-3.92, 8.86, 32.52], [1.7, 5.31, 31.67], [1.05, 2.97, 30.74], [2.62, 5.96, 41.31], [4.67, 7.41, 40.37], [-1.28, 12.65, 39.48], [-4.6, 6.53, 38.49], [3.69, 6.72, 37.47], [3.07, 4.39, 36.5], [-0.26, 13.37, 35.51], [2.68, 6.0, 34.55], [4.72, 7.47, 33.54], [-1.27, 12.68, 32.53], [-0.98, 1.54, 31.64], [3.76, 6.86, 30.69], [-3.61, 7.22, 41.31], [-1.56, 8.67, 40.37], [-2.17, 6.35, 39.48], [-0.15, 7.79, 38.49], [-2.54, 7.98, 37.47], [-3.16, 5.65, 36.5], [-1.15, 7.08, 35.52], [-3.55, 7.26, 34.54], [-1.5, 8.7, 33.52], [-2.15, 6.36, 32.55], [-1.9, 10.33, 31.58], [-2.45, 7.92, 30.63], [-0.94, 11.0, 41.31], [1.11, 12.45, 40.37], [0.5, 10.13, 39.48], [-2.82, 4.01, 38.49], [0.13, 11.76, 37.47], [-0.49, 9.43, 36.5], [1.53, 10.86, 35.51], [-0.88, 11.04, 34.51], [1.16, 12.5, 33.52], [0.52, 10.14, 32.48], [-4.53, 6.56, 31.64], [0.27, 11.9, 30.71], [-1.83, 4.7, 41.31], [0.22, 6.15, 40.37], [-0.39, 3.83, 39.48], [1.64, 5.27, 38.49], [-0.76, 5.46, 37.47], [-1.38, 3.13, 36.5], [0.64, 4.56, 35.52], [-1.78, 4.74, 34.52], [0.27, 6.21, 33.54], [-0.37, 3.87, 32.56], [-0.09, 7.85, 31.62], [-0.57, 5.62, 30.71], [0.84, 8.48, 41.31], [2.89, 9.93, 40.37], [2.28, 7.61, 39.48], [-1.04, 1.49, 38.49], [1.91, 9.24, 37.47], [1.29, 6.91, 36.5], [3.31, 8.34, 35.52], [0.9, 8.53, 34.54], [2.94, 9.97, 33.52], [2.3, 7.62, 32.55], [-2.74, 4.02, 31.53], [1.98, 9.18, 30.61]], "largest_force_eV_per_A": 0.041}, "run_times": ["structure search with the learned potential PET-MAD and D3 (168 atoms): 213 s on 16 vCPUs (AMD EPYC).", "r²SCAN+rVV10 potentials and edges of a bulk crystal in our DFT code (8 atoms): 8 s on 16 vCPUs (AMD EPYC).", "HSE06 band edges of a bulk crystal in our DFT code (8 atoms): 13 s on 16 vCPUs (AMD EPYC).", "r²SCAN+rVV10 relaxation of a slab in our DFT code, 3 runs (72 to 168 atoms): 38 to 317 s each on 16 vCPUs (AMD EPYC).", "r²SCAN+rVV10 single point of a slab in our DFT code, 3 runs (72 to 168 atoms): 62 to 517 s each on 16 vCPUs (AMD EPYC, Intel Xeon)."]}